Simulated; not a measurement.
{"formula": "VNi15In4", "space_group": "P4/mmm", "property": "magnetic ground state among collinear orders", "method": {"name": "r²SCAN", "program": "dft", "known_error": "On metals of V to Ni other than oxides and halides in our tests, it told rightly whether a magnet has a net moment or is an antiferromagnet in 82 of 96, made strong magnets' net moments 14% too large on average, and gave moments to 13 of 22 that have no magnetic order. Its competing phases and elements may have used any of our builds. Put on one zero, their energies agreed within 0.13 meV per atom in nine of ten, but about one magnetic run in fifty ended in another state."}, "notes": ["The moments are spins alone, and a site's is that within a sphere whose radius is about 0.4 of its atom's shortest bond.", "A label such as Ni1 counts that element's sites, in the structure's order.", "Moments that are too large can reverse the polarisation's sign, as they do in iron.", "In our tests r²SCAN made most magnetic metals' net moments too large, a few by over half. A weak moment can be several times too large, and even a large one may not be real."], "caution": "Some of these results are doubtful; see the notes after them.", "values": {"magnetic_order": "ferromagnetic", "kind_of_order_is_decided_in_this_method": false, "net_moment_μB_per_formula_unit": 2.66, "magnetisation_T": 0.13, "site_moments_μB": {"V": -0.1, "Ni1": 0.07, "Ni2": 0.4, "Ni3": 0.14, "Ni4": 0.38, "Ni6": 0.32}, "spin_polarisation_at_fermi_level_percent": -62, "list_of_orders": [{"order": "parallel spins", "energy_meV_per_magnetic_atom": 0}, {"order": "the ground state's order", "energy_meV_per_magnetic_atom": 0.1}, {"order": "spins opposed in none of the Ni4–Ni6 pairs at 2.61 Å and all of the Ni4–Ni4 pairs at 3.75 Å", "energy_meV_per_magnetic_atom": 9.3}]}, "structure": {"cell": {"a": 3.663, "c": 18.269}, "sites": [["V", "1a", 0, 0, 0], ["Ni", "1c", 0.5, 0.5, 0], ["Ni", "2e", 0, 0.5, 0.5], ["Ni", "2h", 0.5, 0.5, 0.193], ["Ni", "2h", 0.5, 0.5, 0.3972], ["Ni", "4i", 0, 0.5, 0.0889], ["Ni", "4i", 0, 0.5, 0.2955], ["In", "2g", 0, 0, 0.1935], ["In", "2g", 0, 0, 0.3976]], "relaxed_in": "r²SCAN", "starting_structure": "a guess, made by putting other elements into a known structure and scaling its cell"}, "ground_state": {"method": "r²SCAN", "program": "dft", "energy_above_hull_meV_per_atom": 45}, "notes_on_the_results": {"notes": ["By their coarse meshes of k-points, the list's energies can be several meV off.", "The polarisation is averaged over about 0.1 eV, and is negative since it favours the minority spin.", "The magnetic order is undecided, since the lowest states are too close to rank with confidence. One of them has opposed spins and no net moment, and the values are for another. DFT often gives a metal weak moments that the real one lacks, so this one's may not be real.", "This is the lowest state found from 26 collinear starts. The list's distances and energies, per magnetic atom, are from rougher runs with fewer k-points, on the structure relaxed from parallel spins. With the full k-points, and relaxed only where that promised a gain, the best other state lies 0.4 meV per magnetic atom higher. The list leaves out further states, from +18.5 up. The atoms that count as magnetic here are 53% of the Ni."]}}